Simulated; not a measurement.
{"series": "Adsorption of SiH3(NSi2H6) on fluorinated crystalline oxides", "what_changes": "the oxide", "about": "These values are gathered from the members' own records, and the series may have further members that aren't given here. A pair of members is compared in the methods that have both. The methods disagree on it if two put it in opposite orders, each by more than any stated margin, and it's otherwise too close to tell if one is within that margin. Signs are counted likewise. A percentage is null where the mean size is within the margin. Agreement between methods doesn't show that they're right.", "quantities": [{"quantity": "adsorption energy, in eV", "methods_and_checks": ["Plane-wave PAW DFT, with one adsorbate in a periodic slab's cell. A learned potential proposed the poses, r²SCAN+rVV10 relaxed the best, and the other functionals took its lowest structure, which they relaxed again on metals and left as it was elsewhere, so another form may be lower in them. Each value is for the lowest structure found in which the adsorbate stays whole, counted from the clean slab and the free adsorbate, and is negative for binding. A member that reacted in every start, or in effect in its lowest structure, is missing. Reactions weren't searched for and no barrier was calculated, so a member with no remark on a lower product may be only metastable too. Members can also differ in their cell, as each one's coverage shows, and unlike surfaces in their slab's thickness and in how fully they're ended."], "members": [{"member": "fluorinated α-Al₂O₃(0001), with 15.3 bridging F per nm²", "note": "0.7 per nm²; no bond to the surface; its class is unchecked against measurements", "r²SCAN+rVV10": -0.39, "rev-vdW-DF2": -0.36, "RPBE-D3": -0.42, "HSE06-D3": -0.58, "ωB97M-V": -0.45}, {"member": "α-cristobalite SiO₂(101) with 4.9 F per nm²", "note": "0.6 per nm²; no bond to the surface; its class is unchecked against measurements", "r²SCAN+rVV10": -0.41, "rev-vdW-DF2": -0.36, "RPBE-D3": -0.38, "HSE06-D3": -0.51, "ωB97M-V": -0.45}, {"member": "fluorinated anatase TiO₂(101), with 5.2 terminal F and 5.2 bridging F per nm²", "note": "0.9 per nm²; no bond to the surface; the search also met a lower product of a reaction, at -1.30 eV in r²SCAN+rVV10; that product may have a partly filled band, so its energy may depend more than usual on the coverage; its class is unchecked against measurements; its own record has a doubt", "r²SCAN+rVV10": -0.41, "rev-vdW-DF2": -0.34, "RPBE-D3": -0.43, "HSE06-D3": -0.59}, {"member": "fluorinated wurtzite ZnO(10-10), with 11.9 F per nm²", "note": "0.7 per nm²; N bonded to the surface's Zn at 2.09 Å, with 1 Zn–O bond of the slab opened; counted from a metastable form of the clean slab; its class is unchecked against measurements", "r²SCAN+rVV10": -0.97, "rev-vdW-DF2": -0.85, "RPBE-D3": -0.88, "HSE06-D3": -1.02, "ωB97M-V": -0.99}, {"member": "fluorinated β-Ga₂O₃(010), with 2.9 terminal F and 8.7 bridging F per nm²", "note": "0.7 per nm²; H bonded to the surface's Ga at 1.78 Å; counted from a metastable form of the clean slab; the search also met a lower product of a reaction, at -1.79 eV in r²SCAN+rVV10; its class is unchecked against measurements", "r²SCAN+rVV10": -1.31, "rev-vdW-DF2": -1.1, "RPBE-D3": -0.94, "HSE06-D3": -1.3, "ωB97M-V": -1.23}, {"member": "fluorinated bixbyite Y₂O₃(111), with 3.1 bridging F per nm²", "note": "0.5 per nm²; Si bonded to the surface's O at 1.69 Å; its class is unchecked against measurements", "r²SCAN+rVV10": -1.54, "rev-vdW-DF2": -1.16, "RPBE-D3": -0.93, "HSE06-D3": -1.85, "ωB97M-V": -1.56}, {"member": "fluorinated monoclinic ZrO₂(-111), with 18.0 F per nm²", "note": "0.8 per nm²; H bonded to the surface's Zr at 2.18 Å, with 1 Zr–F bond of the slab opened; counted from a metastable form of the clean slab; its class is unchecked against measurements", "r²SCAN+rVV10": -0.64, "rev-vdW-DF2": -0.56, "RPBE-D3": -0.57, "HSE06-D3": -0.89, "ωB97M-V": -0.69}, {"member": "fluorinated bixbyite In₂O₃(111), with 3.4 bridging F per nm²", "note": "0.6 per nm²; Si bonded to the surface's F at 1.78 Å, with 1 In–F bond of the slab opened; the search also met a lower product of a reaction, at -2.21 eV in r²SCAN+rVV10; that product may have a partly filled band, so its energy may depend more than usual on the coverage; its class is unchecked against measurements; its own record has a doubt", "r²SCAN+rVV10": -1.25, "rev-vdW-DF2": -0.83, "RPBE-D3": -0.6, "HSE06-D3": -1.44, "ωB97M-V": -1.23}, {"member": "fluorinated rutile SnO₂(110), with 4.7 terminal F and 4.7 bridging F per nm²", "note": "0.8 per nm²; no bond to the surface; on a denser k-mesh than usual; this state may have a partly filled band, so its energy may depend more than usual on the coverage; the search also met a lower product of a reaction, at -2.09 eV in r²SCAN+rVV10; that product may have a partly filled band, so its energy may depend more than usual on the coverage; its class is unchecked against measurements; its own record has a doubt", "r²SCAN+rVV10": -0.62, "rev-vdW-DF2": -0.68, "RPBE-D3": -0.62}, {"member": "fluorinated monoclinic HfO₂(-111), with 18.3 F per nm²", "note": "0.8 per nm²; H bonded to the surface's Hf at 2.14 Å, with 1 Hf–F bond of the slab opened; counted from a metastable form of the clean slab; its class is unchecked against measurements", "r²SCAN+rVV10": -0.68, "rev-vdW-DF2": -0.56, "RPBE-D3": -0.54, "HSE06-D3": -0.89, "ωB97M-V": -0.7}], "agreement": {"margin": 0.05, "all methods": {"on_each_member's_sign": {"agree": 10, "disagree": 0}, "on_each_pair's_order": {"agree": 33, "disagree": 3, "too_close_to_tell": 9}}, "rev-vdW-DF2 against r²SCAN+rVV10": {"on_each_member's_sign": {"agree": 10, "disagree": 0}, "on_each_pair's_order": {"agree": 38, "disagree": 1, "too_close_to_tell": 6}, "mean_difference": 0.142, "mean_absolute_difference_as_percent_of_the_mean_size": 18.7, "mean_absolute_difference_in_changes_between_members_as_percent_of_their_mean_size": 35.4}, "RPBE-D3 against r²SCAN+rVV10": {"on_each_member's_sign": {"agree": 10, "disagree": 0}, "on_each_pair's_order": {"agree": 34, "disagree": 2, "too_close_to_tell": 9}, "mean_difference": 0.191, "mean_absolute_difference_as_percent_of_the_mean_size": 24.5, "mean_absolute_difference_in_changes_between_members_as_percent_of_their_mean_size": 58.0}, "HSE06-D3 against r²SCAN+rVV10": {"on_each_member's_sign": {"agree": 9, "disagree": 0}, "on_each_pair's_order": {"agree": 31, "disagree": 1, "too_close_to_tell": 4}, "mean_difference": -0.163, "mean_absolute_difference_as_percent_of_the_mean_size": 19.6, "mean_absolute_difference_in_changes_between_members_as_percent_of_their_mean_size": 22.7}, "ωB97M-V against r²SCAN+rVV10": {"on_each_member's_sign": {"agree": 8, "disagree": 0}, "on_each_pair's_order": {"agree": 25, "disagree": 0, "too_close_to_tell": 3}, "mean_difference": -0.0137, "mean_absolute_difference_as_percent_of_the_mean_size": 4.3, "mean_absolute_difference_in_changes_between_members_as_percent_of_their_mean_size": 9.5}}}]}